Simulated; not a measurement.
{"series": "added HCl (9/4 for each (1×1) cell), on bare (001) faces of the class: oxide", "what_changes": "the material, and with it the slab's cell and thickness", "about": "These values are gathered from the members' own records, and the series may have further members that aren't given here. A pair of members is compared in the methods that have both. The methods disagree on it if two put it in opposite orders, each by more than any stated margin, and it's otherwise too close to tell if one is within that margin. Signs are counted likewise. A percentage is null where the mean size is within the margin. Agreement between methods doesn't show that they're right.", "quantities": [{"quantity": "the mean energy of HCl(g) → HCl(surface, split or whole), in eV", "methods_and_checks": ["r²SCAN+rVV10, on the lowest structures that a search on learned potentials and DFT's relaxations found. A mean or a change counts from the starting surface. RPBE, rev-vdW-DF2 and HSE06 are single points on the r²SCAN+rVV10 structures and lattice, and of those only rev-vdW-DF2 has dispersion. The cell keeps the untreated lattice, so a modified layer can be strained. Energies have no zero-point, thermal or spin–orbit terms, and none is a barrier. These values haven't been checked against measurements. The starting surface is a rearranged form, which a search with nothing added found below the surface as it was first made."], "members": [{"member": "a rearranged form of bare monoclinic HfO₂(001), at 8.5 per nm²", "note": "Back bonds broken in the cell: 4. Added atoms that lie beneath a neighbour, other than H on N, O or a halogen: 1. Atoms other than H, N, O, S and halogens that lie over 1.2 Å from the starting places that they best match: 1 Hf (up to 3.8 Å; 1 lifted by over 1.5 Å, and at most 2.8). Still whole: 0 of the 9 HCl. New bonds among the surface's own atoms: 2 Hf–O.", "r²SCAN+rVV10": -1.52, "RPBE": -0.69, "rev-vdW-DF2": -1.31, "HSE06": -1.21}, {"member": "a rearranged form of bare monoclinic ZrO₂(001), at 8.4 per nm²", "note": "Back bonds broken in the cell: 4. Added atoms that lie beneath a neighbour, other than H on N, O or a halogen: 1. Atoms other than H, N, O, S and halogens that lie over 1.2 Å from the starting places that they best match: 1 Zr (up to 3.9 Å; 1 lifted by over 1.5 Å, and at most 2.8). Still whole: 0 of the 9 HCl. New bonds among the surface's own atoms: 2 Zr–O.", "r²SCAN+rVV10": -1.48, "RPBE": -0.65, "rev-vdW-DF2": -1.27, "HSE06": -1.16}], "agreement": {"margin": 0.03, "all methods": {"on_each_member's_sign": {"agree": 2, "disagree": 0}, "on_each_pair's_order": {"agree": 1, "disagree": 0}}, "RPBE against r²SCAN+rVV10": {"on_each_member's_sign": {"agree": 2, "disagree": 0}, "on_each_pair's_order": {"agree": 1, "disagree": 0}, "mean_difference": 0.83, "mean_absolute_difference_as_percent_of_the_mean_size": 55.3, "mean_absolute_difference_in_changes_between_members_as_percent_of_their_mean_size": 0.0}, "rev-vdW-DF2 against r²SCAN+rVV10": {"on_each_member's_sign": {"agree": 2, "disagree": 0}, "on_each_pair's_order": {"agree": 1, "disagree": 0}, "mean_difference": 0.21, "mean_absolute_difference_as_percent_of_the_mean_size": 14.0, "mean_absolute_difference_in_changes_between_members_as_percent_of_their_mean_size": 0.0}, "HSE06 against r²SCAN+rVV10": {"on_each_member's_sign": {"agree": 2, "disagree": 0}, "on_each_pair's_order": {"agree": 1, "disagree": 0}, "mean_difference": 0.315, "mean_absolute_difference_as_percent_of_the_mean_size": 21.0, "mean_absolute_difference_in_changes_between_members_as_percent_of_their_mean_size": 25.0}}}, {"quantity": "the rise of the vacuum level over the slab's inside, in eV", "methods_and_checks": ["r²SCAN+rVV10, on the lowest structures that a search on learned potentials and DFT's relaxations found. A mean or a change counts from the starting surface. RPBE, rev-vdW-DF2 and HSE06 are single points on the r²SCAN+rVV10 structures and lattice, and of those only rev-vdW-DF2 has dispersion. The cell keeps the untreated lattice, so a modified layer can be strained. Energies have no zero-point, thermal or spin–orbit terms, and none is a barrier. These values haven't been checked against measurements. The starting surface is a rearranged form, which a search with nothing added found below the surface as it was first made. A rebuilt layer's shift of levels depends on the structure that its search ended in, which all the methods share. In 76 such layers a second search moved it by a mean 22% (0.24 eV) in r²SCAN+rVV10, and by up to 2 eV, with a change of sign. It moved 78 plain overlayers' shifts by a mean 4%, and seven of those by 0.05 to 0.5 eV."], "members": [{"member": "a rearranged form of bare monoclinic HfO₂(001), at 8.5 per nm²", "r²SCAN+rVV10": 0.86, "RPBE": 0.92, "rev-vdW-DF2": 0.77, "HSE06": 0.9}, {"member": "a rearranged form of bare monoclinic ZrO₂(001), at 8.4 per nm²", "r²SCAN+rVV10": 0.98, "RPBE": 1.02, "rev-vdW-DF2": 0.87, "HSE06": 1.0}], "agreement": {"margin": 0.03, "all methods": {"on_each_member's_sign": {"agree": 2, "disagree": 0}, "on_each_pair's_order": {"agree": 1, "disagree": 0}}, "RPBE against r²SCAN+rVV10": {"on_each_member's_sign": {"agree": 2, "disagree": 0}, "on_each_pair's_order": {"agree": 1, "disagree": 0}, "mean_difference": 0.05, "mean_absolute_difference_as_percent_of_the_mean_size": 5.4, "mean_absolute_difference_in_changes_between_members_as_percent_of_their_mean_size": 16.7}, "rev-vdW-DF2 against r²SCAN+rVV10": {"on_each_member's_sign": {"agree": 2, "disagree": 0}, "on_each_pair's_order": {"agree": 1, "disagree": 0}, "mean_difference": -0.1, "mean_absolute_difference_as_percent_of_the_mean_size": 10.9, "mean_absolute_difference_in_changes_between_members_as_percent_of_their_mean_size": 16.7}, "HSE06 against r²SCAN+rVV10": {"on_each_member's_sign": {"agree": 2, "disagree": 0}, "on_each_pair's_order": {"agree": 1, "disagree": 0}, "mean_difference": 0.03, "mean_absolute_difference_as_percent_of_the_mean_size": 3.3, "mean_absolute_difference_in_changes_between_members_as_percent_of_their_mean_size": 16.7}}}]}